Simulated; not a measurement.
{"material": "F-43m SiC(110) on R-3 ZnSnF₆(01-12)", "family": "junctions of semiconductors and insulators", "design": {"substrate": "ZnSnF6", "film": "SiC", "fit": 1}, "method": "One abrupt interface between two stoichiometric slabs in vacuum, at 0 K, with the film strained to the substrate. Each crystal was relaxed beforehand in r²SCAN+rVV10 in VASP. The learned potential PET-MAD ranked its faces and endings, and with D3 chose the arrangement, and but for a ferromagnet set the film's thinning and inner displacements and each slab's far face, which DFT holds as they are. r²SCAN+rVV10 in our DFT code (PAW, 480 eV, dipole correction) relaxed up to 6 Å on each side of the interface, and the same atoms of each slab alone, for up to three pairs of endings. The values are those of the pair with the highest work of separation less what its two cuts cost in the potential. Band edges are those of the unstrained bulk crystals in HSE06, plus any spin–orbit shift from r²SCAN in VASP, lined up by the atoms' potentials in each slab's middle, and followed to the interface along any field there.", "check_against_measurements": {"summary": "The valence offsets were compared with published measurements on 103 pairs, whatever face was measured, and the conduction offsets on 40, many of them derived from measured gaps. They were 0.91 and 0.93 eV off (root mean square). Half of the valence offsets were within 0.38 eV, but 19 missed by over 1 eV, and the worst by 3.9 eV. Sorted afterwards, those with a face that is said to be made neutral by a partly filled plane, or with a warning of a field, did no better than predicting no change, and those with a gap of over 6 eV were about 1.2 eV off. The work and the dipole are unchecked. About a fifth of the library was added after this comparison: most of its magnets, ordered alloys and semimetals, every crystal of over 24 atoms, and those with Pr, Nd or a noble gas.", "properties": {"valence offset": {"bar": "missed, with a mean error in a change of 0.92 eV, against a bar of 0.35 and 1.76 for predicting no change", "least_change_taken_as_resolved": "0.95 eV"}, "conduction offset": {"bar": "missed, with a mean error in a change of 0.70 eV, against a bar of 0.35 and 1.42 for predicting no change", "least_change_taken_as_resolved": "0.95 eV"}}}, "warnings": ["Nothing tests whether the two crystals would react, or whether this interface could be grown. Other faces, endings or oxygen contents can give very different values."], "caution": "Some of these results are doubtful; see the notes after them.", "substrate": {"formula": "ZnSnF6", "space_group": "R-3", "lattice_lengths_A": [5.0, 5.0, 13.991], "face": "(01-12)", "cells_in_the_ending": 1, "outer_planes_before_relaxing": "F, F₂ at 1.3 Å, ZnSn at 1.8 Å, F₂ at 2.4 Å", "hse06_gap_eV": 6.33, "spin_orbit_coupling_included": true, "bare_ionisation_energy_eV": 11.96, "bare_electron_affinity_eV": 5.64}, "film": {"formula": "SiC", "space_group": "F-43m", "lattice_lengths_A": [4.35, 4.35, 4.35], "face": "(110)", "cells_in_the_ending": 1, "outer_planes_before_relaxing": "SiC, SiC at 1.5 Å", "hse06_gap_eV": 2.22, "spin_orbit_coupling_included": false, "bare_ionisation_energy_eV": 6.8, "bare_electron_affinity_eV": 4.58}, "fit": "6 cells of SiC(110) on 3 of ZnSnF₆(01-12), with [1-1-2] along [01-1-1], in 82.3 Å² and 264 atoms; the film is strained by +2.9% and −0.5% in the plane and −0.4% along its normal", "values": {"valence_offset_eV": 5.01, "conduction_offset_eV": 0.91, "work_of_separation_J_per_m2": 1.9, "shortest_distance_across_A": 1.64, "interface_dipole_eV": -0.15, "alignment": "staggered (type II), with the lower conduction edge in ZnSnF₆ and the higher valence edge in SiC"}, "standard_errors": {}, "definitions": {"valence_offset_eV": "The film's valence edge less the substrate's.", "conduction_offset_eV": "The film's conduction edge less the substrate's.", "work_of_separation_J_per_m2": "The energy to part the interface into two relaxed slabs, with the film still strained.", "shortest_distance_across_A": "The shortest distance between an atom of the substrate and one of the film.", "interface_dipole_eV": "How far joining raises the film's levels against the substrate's, from where a common vacuum level puts them."}, "search": ["the learned potential PET-MAD, with D3's dispersion, relaxed 32 placings, and has a work of separation of 2.08 J/m² for this one", "ZnSnF₆ ends, before relaxing and in one cell of its face, in F, F₂ at 1.3 Å, ZnSn at 1.8 Å, F₂ at 2.4 Å", "SiC ends, before relaxing and in one cell of its face, in SiC, SiC at 1.5 Å"], "other_endings": [], "bonding": "shortest distance across 1.64 Å (Si–F, the film's atom first); contacts within 1.17 times their covalent radii and 0.7 Å of both atoms' shortest: Si–F 7.3 per nm² at 1.64–1.72 Å, C–Zn 1.2 per nm² at 2.04 Å, C–Sn 2.4 per nm² at 2.21–2.26 Å", "structure": {"cell_A": [[0.0, 5.485, 0.0], [-15.0, 0.0, 0.0], [0.0, 0.0, 50.4]], "symbols": "F F F Zn Sn F F F F F F Zn Sn F F F F F F Zn Sn F F F F F F Zn Sn F F F F F F Zn Sn F F F F F F Zn Sn F F F F F F Zn Sn F F F F F F Zn Sn F F F F F F Zn Sn F F F F F F Zn Sn F F F F F F Zn Sn F F F F F F Zn Sn F F F F F F Zn Sn F F F F F F Zn Sn F F F F F F Zn Sn F F F Si C Si C Si C Si C Si C Si C Si C Si C Si C Si C Si C Si C Si C Si C Si C Si C Si C Si C Si C Si C Si C Si C Si C Si C Si C Si C Si C Si C Si C Si C Si C Si C Si C Si C Si C Si C Si C Si C Si C Si C Si C Si C Si C Si C Si C Si C Si C Si C Si C Si C Si C Si C Si C Si C Si C Si C Si C Si C Si C Si C Si C Si C Si C Si C Si C Si C Si C Si C Si C Si C Si C Si C", "substrate_atoms": 120, "positions_from_the_learned_potential_A": [[-6.79, 4.76, 6.9], [-8.51, 2.9, 8.15], [-9.15, 0.16, 8.2], [-4.99, 1.8, 8.84], [-7.52, 4.57, 8.64], [-5.96, 3.46, 9.22], [-6.63, 0.79, 9.23], [-8.17, 4.37, 10.51], [-9.21, 1.62, 10.66], [-5.87, 5.19, 11.89], [-6.59, 2.42, 11.89], [-7.5, 4.13, 12.44], [-5.0, 1.39, 12.44], [-8.39, 0.37, 12.99], [-9.13, 3.08, 12.99], [-5.74, 1.16, 14.27], [-6.76, 3.89, 14.3], [-8.37, 1.98, 15.58], [-9.11, 4.69, 15.59], [-5.0, 0.93, 16.13], [-7.5, 3.67, 16.13], [-5.89, 2.65, 16.67], [-6.63, 5.36, 16.67], [-8.24, 3.44, 17.95], [-9.26, 0.69, 17.99], [-5.87, 4.26, 19.26], [-6.61, 1.48, 19.27], [-7.54, 3.19, 19.71], [-4.96, 0.45, 19.8], [-8.4, 4.84, 20.4], [-9.03, 2.08, 20.44], [-5.65, 0.32, 21.67], [-6.73, 2.07, 23.64], [-8.68, 0.64, 23.56], [-9.23, 3.4, 23.42], [-10.3, 5.13, 23.43], [-8.43, 2.21, 24.84], [-5.32, 2.1, 25.54], [-7.66, 4.15, 25.33], [-10.25, 0.08, 25.59], [-1.79, 4.76, 6.9], [-3.51, 2.9, 8.15], [-4.15, 0.16, 8.2], [-14.99, 1.8, 8.84], [-2.52, 4.57, 8.64], [-0.96, 3.46, 9.22], [-1.63, 0.79, 9.23], [-3.17, 4.37, 10.51], [-4.21, 1.62, 10.66], [-0.87, 5.19, 11.89], [-1.59, 2.42, 11.89], [-2.5, 4.13, 12.44], [-0.0, 1.39, 12.44], [-3.39, 0.37, 12.99], [-4.13, 3.08, 12.99], [-0.74, 1.16, 14.27], [-1.76, 3.89, 14.3], [-3.37, 1.98, 15.58], [-4.11, 4.69, 15.59], [-0.0, 0.93, 16.13], [-2.5, 3.67, 16.13], [-0.89, 2.65, 16.67], [-1.63, 5.36, 16.67], [-3.24, 3.44, 17.95], [-4.26, 0.69, 17.99], [-0.87, 4.26, 19.26], [-1.61, 1.48, 19.27], [-2.49, 3.2, 19.7], [-14.98, 0.47, 19.78], [-3.4, 4.84, 20.39], [-4.04, 2.12, 20.39], [-0.8, 0.39, 21.58], [-1.99, 4.41, 23.21], [-3.8, 2.02, 23.37], [-4.45, 4.49, 23.95], [-5.27, 0.74, 23.63], [-2.81, 3.28, 24.58], [-1.32, 1.94, 24.02], [-0.37, 4.22, 25.33], [-2.78, 0.25, 25.46], [-11.79, 4.76, 6.9], [-13.51, 2.9, 8.15], [-14.15, 0.16, 8.2], [-9.99, 1.8, 8.84], [-12.52, 4.57, 8.64], [-10.96, 3.46, 9.22], [-11.63, 0.79, 9.23], [-13.17, 4.37, 10.51], [-14.21, 1.62, 10.66], [-10.87, 5.19, 11.89], [-11.59, 2.42, 11.89], [-12.5, 4.13, 12.44], [-10.0, 1.39, 12.44], [-13.39, 0.37, 12.99], [-14.13, 3.08, 12.99], [-10.74, 1.16, 14.27], [-11.76, 3.89, 14.3], [-13.37, 1.98, 15.58], [-14.11, 4.69, 15.59], [-10.0, 0.93, 16.13], [-12.5, 3.67, 16.13], [-10.89, 2.65, 16.67], [-11.63, 5.36, 16.67], [-13.24, 3.44, 17.95], [-14.26, 0.69, 17.99], [-10.87, 4.26, 19.26], [-11.61, 1.48, 19.27], [-12.52, 3.22, 19.73], [-9.99, 0.45, 19.78], [-13.42, 4.92, 20.4], [-14.13, 2.16, 20.39], [-10.76, 0.12, 21.57], [-11.87, 2.92, 21.62], [-13.74, 0.91, 23.2], [-14.33, 3.71, 23.01], [-0.5, 0.16, 23.56], [-12.76, 2.62, 23.34], [-11.19, 1.53, 23.75], [-11.91, 4.26, 24.0], [-13.0, 2.26, 25.39], [-7.17, 2.12, 43.28], [-7.94, 3.71, 43.5], [-7.3, 4.68, 42.06], [-7.93, 0.99, 42.03], [-7.3, 1.94, 40.46], [-7.91, 3.76, 40.48], [-7.3, 4.68, 38.95], [-7.92, 1.01, 38.95], [-7.3, 1.94, 37.42], [-7.91, 3.75, 37.42], [-7.3, 4.68, 35.89], [-7.91, 1.01, 35.89], [-7.3, 1.94, 34.36], [-7.91, 3.75, 34.36], [-7.3, 4.68, 32.82], [-7.91, 1.01, 32.82], [-7.3, 1.94, 31.29], [-7.91, 3.76, 31.28], [-7.29, 4.69, 29.76], [-7.92, 1.02, 29.75], [-7.3, 1.99, 28.23], [-7.92, 3.79, 28.19], [-7.16, 4.83, 26.79], [-7.98, 1.03, 26.73], [-4.67, 0.3, 43.28], [-5.44, 1.88, 43.5], [-4.8, 2.85, 42.06], [-5.43, 4.64, 42.03], [-4.8, 0.11, 40.46], [-5.41, 1.93, 40.48], [-4.8, 2.85, 38.95], [-5.42, 4.66, 38.95], [-4.8, 0.11, 37.42], [-5.41, 1.93, 37.42], [-4.8, 2.85, 35.89], [-5.41, 4.67, 35.89], [-4.8, 0.11, 34.36], [-5.41, 1.93, 34.36], [-4.8, 2.85, 32.82], [-5.41, 4.67, 32.82], [-4.79, 0.11, 31.31], [-5.41, 1.93, 31.31], [-4.8, 2.86, 29.78], [-5.41, 4.68, 29.79], [-4.79, 0.11, 28.22], [-5.43, 1.92, 28.27], [-4.83, 2.95, 26.85], [-5.41, 4.65, 26.81], [-14.67, 2.12, 43.28], [-0.44, 3.71, 43.5], [-14.8, 4.68, 42.06], [-0.43, 0.99, 42.03], [-14.8, 1.94, 40.46], [-0.41, 3.76, 40.48], [-14.8, 4.68, 38.95], [-0.42, 1.01, 38.95], [-14.8, 1.94, 37.42], [-0.41, 3.75, 37.42], [-14.8, 4.68, 35.89], [-0.41, 1.01, 35.89], [-14.8, 1.94, 34.36], [-0.41, 3.75, 34.36], [-14.8, 4.68, 32.82], [-0.41, 1.01, 32.82], [-14.79, 1.94, 31.29], [-0.41, 3.75, 31.29], [-14.8, 4.68, 29.76], [-0.4, 1.03, 29.78], [-14.78, 1.96, 28.18], [-0.42, 3.76, 28.2], [-14.71, 4.83, 26.77], [-0.43, 0.99, 26.81], [-2.17, 3.95, 43.28], [-2.94, 0.05, 43.5], [-2.3, 1.02, 42.06], [-2.93, 2.81, 42.03], [-2.3, 3.77, 40.46], [-2.91, 0.1, 40.48], [-2.3, 1.02, 38.95], [-2.92, 2.84, 38.95], [-2.3, 3.76, 37.42], [-2.91, 0.1, 37.42], [-2.3, 1.02, 35.89], [-2.91, 2.84, 35.89], [-2.3, 3.76, 34.36], [-2.91, 0.1, 34.36], [-2.3, 1.02, 32.82], [-2.91, 2.84, 32.82], [-2.29, 3.77, 31.28], [-2.91, 0.11, 31.29], [-2.27, 1.03, 29.76], [-2.91, 2.85, 29.73], [-2.27, 3.8, 28.19], [-2.92, 0.11, 28.24], [-2.2, 1.04, 26.79], [-2.97, 2.79, 26.68], [-12.17, 0.3, 43.28], [-12.94, 1.88, 43.5], [-12.3, 2.85, 42.06], [-12.93, 4.64, 42.03], [-12.3, 0.11, 40.46], [-12.91, 1.93, 40.48], [-12.3, 2.85, 38.95], [-12.92, 4.66, 38.95], [-12.3, 0.11, 37.42], [-12.91, 1.93, 37.42], [-12.3, 2.85, 35.89], [-12.91, 4.67, 35.89], [-12.3, 0.11, 34.36], [-12.91, 1.93, 34.36], [-12.3, 2.85, 32.82], [-12.91, 4.67, 32.82], [-12.3, 0.1, 31.29], [-12.91, 1.93, 31.3], [-12.3, 2.85, 29.76], [-12.92, 4.67, 29.79], [-12.33, 0.09, 28.21], [-12.89, 1.93, 28.21], [-12.24, 2.97, 26.76], [-12.94, 4.62, 26.82], [-9.67, 3.95, 43.28], [-10.44, 0.05, 43.5], [-9.8, 1.02, 42.06], [-10.43, 2.81, 42.03], [-9.8, 3.77, 40.46], [-10.41, 0.1, 40.48], [-9.8, 1.02, 38.95], [-10.42, 2.84, 38.95], [-9.8, 3.76, 37.42], [-10.41, 0.1, 37.42], [-9.8, 1.02, 35.89], [-10.41, 2.84, 35.89], [-9.8, 3.76, 34.36], [-10.41, 0.1, 34.36], [-9.8, 1.02, 32.82], [-10.41, 2.84, 32.82], [-9.8, 3.75, 31.29], [-10.42, 0.09, 31.31], [-9.8, 1.0, 29.79], [-10.41, 2.82, 29.76], [-9.8, 3.71, 28.19], [-10.44, 0.01, 28.31], [-9.84, 0.98, 26.9], [-10.4, 2.7, 26.68]], "relaxed_positions_A": [[-6.79, 4.76, 6.9], [-8.51, 2.9, 8.15], [-9.15, 0.16, 8.2], [-4.99, 1.8, 8.84], [-7.52, 4.57, 8.64], [-5.96, 3.46, 9.22], [-6.63, 0.79, 9.23], [-8.17, 4.37, 10.51], [-9.21, 1.62, 10.66], [-5.87, 5.19, 11.89], [-6.59, 2.42, 11.89], [-7.5, 4.13, 12.44], [-5.0, 1.39, 12.44], [-8.39, 0.37, 12.99], [-9.13, 3.08, 12.99], [-5.74, 1.16, 14.27], [-6.76, 3.89, 14.3], [-8.37, 1.98, 15.58], [-9.11, 4.69, 15.59], [-5.0, 0.93, 16.13], [-7.5, 3.67, 16.13], [-5.89, 2.65, 16.67], [-6.63, 5.36, 16.67], [-8.24, 3.44, 17.95], [-9.26, 0.69, 17.99], [-5.87, 4.26, 19.26], [-6.61, 1.48, 19.27], [-7.52, 3.19, 19.74], [-4.96, 0.46, 19.83], [-8.4, 4.85, 20.35], [-9.03, 2.07, 20.42], [-5.67, 0.43, 21.67], [-6.8, 2.14, 23.66], [-8.73, 0.71, 23.55], [-9.25, 3.4, 23.41], [-10.29, 5.1, 23.47], [-8.48, 2.23, 24.89], [-5.32, 2.09, 25.54], [-7.64, 4.15, 25.29], [-10.24, 0.02, 25.58], [-1.79, 4.76, 6.9], [-3.51, 2.9, 8.15], [-4.15, 0.16, 8.2], [-14.99, 1.8, 8.84], [-2.52, 4.57, 8.64], [-0.96, 3.46, 9.22], [-1.63, 0.79, 9.23], [-3.17, 4.37, 10.51], [-4.21, 1.62, 10.66], [-0.87, 5.19, 11.89], [-1.59, 2.42, 11.89], [-2.5, 4.13, 12.44], [0.0, 1.39, 12.44], [-3.39, 0.37, 12.99], [-4.13, 3.08, 12.99], [-0.74, 1.16, 14.27], [-1.76, 3.89, 14.3], [-3.37, 1.98, 15.58], [-4.11, 4.69, 15.59], [0.0, 0.93, 16.13], [-2.5, 3.67, 16.13], [-0.89, 2.65, 16.67], [-1.63, 5.36, 16.67], [-3.24, 3.44, 17.95], [-4.26, 0.69, 17.99], [-0.87, 4.26, 19.26], [-1.61, 1.48, 19.27], [-2.46, 3.19, 19.73], [-14.98, 0.46, 19.84], [-3.42, 4.83, 20.38], [-4.03, 2.13, 20.35], [-0.83, 0.34, 21.53], [-1.67, 4.92, 23.67], [-3.86, 2.33, 23.39], [-4.35, 4.74, 23.79], [-5.22, 0.97, 23.68], [-2.78, 3.59, 24.59], [-1.44, 2.3, 23.79], [-0.24, 3.88, 25.47], [-2.96, 0.39, 25.5], [-11.79, 4.76, 6.9], [-13.51, 2.9, 8.15], [-14.15, 0.16, 8.2], [-9.99, 1.8, 8.84], [-12.52, 4.57, 8.64], [-10.96, 3.46, 9.22], [-11.63, 0.79, 9.23], [-13.17, 4.37, 10.51], [-14.21, 1.62, 10.66], [-10.87, 5.19, 11.89], [-11.59, 2.42, 11.89], [-12.5, 4.13, 12.44], [-10.0, 1.39, 12.44], [-13.39, 0.37, 12.99], [-14.13, 3.08, 12.99], [-10.74, 1.16, 14.27], [-11.76, 3.89, 14.3], [-13.37, 1.98, 15.58], [-14.11, 4.69, 15.59], [-10.0, 0.93, 16.13], [-12.5, 3.67, 16.13], [-10.89, 2.65, 16.67], [-11.63, 5.36, 16.67], [-13.24, 3.44, 17.95], [-14.26, 0.69, 17.99], [-10.87, 4.26, 19.26], [-11.61, 1.48, 19.27], [-12.52, 3.23, 19.78], [-10.0, 0.45, 19.8], [-13.34, 4.96, 20.33], [-14.13, 2.18, 20.32], [-10.74, 0.06, 21.57], [-11.81, 2.81, 21.57], [-13.89, 0.91, 23.32], [-14.28, 3.58, 22.78], [-0.4, 0.88, 24.62], [-12.78, 2.55, 23.28], [-11.23, 1.45, 23.71], [-11.91, 4.19, 23.93], [-12.97, 2.23, 25.37], [-7.16, 2.1, 43.28], [-7.93, 3.68, 43.5], [-7.28, 4.65, 42.06], [-7.91, 0.96, 42.03], [-7.28, 1.91, 40.46], [-7.9, 3.73, 40.49], [-7.28, 4.65, 38.95], [-7.9, 0.99, 38.95], [-7.28, 1.91, 37.42], [-7.9, 3.73, 37.42], [-7.28, 4.65, 35.89], [-7.9, 0.99, 35.89], [-7.28, 1.91, 34.36], [-7.9, 3.73, 34.36], [-7.28, 4.65, 32.82], [-7.9, 0.99, 32.82], [-7.28, 1.92, 31.29], [-7.9, 3.74, 31.28], [-7.27, 4.67, 29.75], [-7.9, 1.0, 29.74], [-7.28, 1.96, 28.21], [-7.9, 3.76, 28.17], [-7.15, 4.81, 26.77], [-7.97, 1.0, 26.72], [-4.66, 0.27, 43.28], [-5.43, 1.85, 43.5], [-4.78, 2.83, 42.06], [-5.41, 4.62, 42.03], [-4.78, 0.09, 40.46], [-5.4, 1.91, 40.49], [-4.78, 2.82, 38.95], [-5.4, 4.64, 38.95], [-4.78, 0.08, 37.42], [-5.4, 1.9, 37.42], [-4.78, 2.83, 35.89], [-5.4, 4.65, 35.89], [-4.78, 0.08, 34.36], [-5.4, 1.9, 34.36], [-4.78, 2.83, 32.82], [-5.4, 4.65, 32.82], [-4.78, 0.09, 31.3], [-5.4, 1.91, 31.3], [-4.79, 2.84, 29.78], [-5.39, 4.66, 29.78], [-4.79, 0.09, 28.22], [-5.41, 1.91, 28.26], [-4.8, 2.95, 26.85], [-5.38, 4.65, 26.76], [-14.66, 2.1, 43.28], [-0.43, 3.68, 43.5], [-14.78, 4.65, 42.06], [-0.41, 0.96, 42.03], [-14.78, 1.91, 40.46], [-0.4, 3.73, 40.49], [-14.78, 4.65, 38.95], [-0.4, 0.99, 38.95], [-14.78, 1.91, 37.42], [-0.4, 3.73, 37.42], [-14.78, 4.65, 35.89], [-0.4, 0.99, 35.89], [-14.78, 1.91, 34.36], [-0.4, 3.73, 34.36], [-14.78, 4.65, 32.82], [-0.4, 0.99, 32.82], [-14.78, 1.91, 31.27], [-0.4, 3.73, 31.29], [-14.78, 4.64, 29.76], [-0.38, 0.99, 29.72], [-14.76, 1.9, 28.14], [-0.4, 3.7, 28.23], [-14.68, 4.68, 26.8], [-0.44, 0.89, 26.65], [-2.16, 3.93, 43.28], [-2.93, 0.03, 43.5], [-2.28, 1.0, 42.06], [-2.91, 2.79, 42.03], [-2.28, 3.74, 40.46], [-2.9, 0.08, 40.49], [-2.28, 1.0, 38.95], [-2.9, 2.81, 38.95], [-2.28, 3.74, 37.42], [-2.9, 0.08, 37.42], [-2.28, 1.0, 35.89], [-2.9, 2.82, 35.89], [-2.28, 3.74, 34.36], [-2.9, 0.08, 34.36], [-2.28, 1.0, 32.82], [-2.9, 2.82, 32.82], [-2.28, 3.75, 31.28], [-2.89, 0.09, 31.29], [-2.27, 1.02, 29.77], [-2.9, 2.84, 29.73], [-2.26, 3.8, 28.2], [-2.91, 0.11, 28.25], [-2.26, 1.07, 26.82], [-2.94, 2.84, 26.67], [-12.16, 0.27, 43.28], [-12.93, 1.85, 43.5], [-12.28, 2.83, 42.06], [-12.91, 4.62, 42.03], [-12.28, 0.09, 40.46], [-12.9, 1.91, 40.49], [-12.28, 2.82, 38.95], [-12.9, 4.64, 38.95], [-12.28, 0.08, 37.42], [-12.9, 1.9, 37.42], [-12.28, 2.83, 35.89], [-12.9, 4.65, 35.89], [-12.28, 0.08, 34.36], [-12.9, 1.9, 34.36], [-12.28, 2.83, 32.82], [-12.9, 4.65, 32.82], [-12.28, 0.08, 31.3], [-12.9, 1.9, 31.29], [-12.29, 2.82, 29.75], [-12.9, 4.64, 29.79], [-12.3, 0.06, 28.21], [-12.88, 1.89, 28.18], [-12.22, 2.94, 26.74], [-12.89, 4.61, 26.79], [-9.66, 3.93, 43.28], [-10.43, 0.03, 43.5], [-9.78, 1.0, 42.06], [-10.41, 2.79, 42.03], [-9.78, 3.74, 40.46], [-10.4, 0.08, 40.49], [-9.78, 1.0, 38.95], [-10.4, 2.81, 38.95], [-9.78, 3.74, 37.42], [-10.4, 0.08, 37.42], [-9.78, 1.0, 35.89], [-10.4, 2.82, 35.89], [-9.78, 3.74, 34.36], [-10.4, 0.08, 34.36], [-9.78, 1.0, 32.82], [-10.4, 2.82, 32.82], [-9.78, 3.73, 31.28], [-10.4, 0.06, 31.31], [-9.79, 0.97, 29.79], [-10.4, 2.78, 29.74], [-9.77, 3.68, 28.18], [-10.42, -0.02, 28.31], [-9.82, 0.93, 26.9], [-10.36, 2.66, 26.64]], "largest_force_eV_per_A": 0.061}, "notes_on_the_results": {"known_limit": "An outer plane is only partly filled on ZnSnF₆(01-12) (which keeps F of a plane of F₂). Such a face's bare levels may be far from a real surface's, and so may the line-up where the crystals hardly bond. The comparison with measurements didn't count these among its partly filled polar planes. The crystals have begun to react or mix, which the values include, where atoms have lost at least half of their shortest bonds to their own crystal and are bonded to the other: 3 F of ZnSnF₆ (from Sn to Si) and 1 F of ZnSnF₆ (from Zn to Si). Our DFT code often warns that a k-mesh, which is shifted off Γ, lacks the crystal's symmetry. For 107 bulk crystals with that warning, the HSE06 gaps were within 0.1 eV of VASP's. Its effect on the slabs is untested.", "warnings": ["The slab of ZnSnF₆ carries a field, by which its levels are put 0.19 eV lower at the interface than in its middle. The values are less sure for that.", "Alone, the slab of SiC has states deep in its gap, as a face that isn't fully reconstructed does. Its bare levels, the dipole and the work may therefore be far from a real surface's.", "The interface has rearranged, moving an atom of F in ZnSnF₆ by 3.2 Å. The work includes that, and another search could end elsewhere."]}, "run_times": ["structure search with the learned potential PET-MAD and D3 (264 atoms): 903 s on 16 vCPUs (AMD EPYC).", "r²SCAN+rVV10 potentials and edges of a bulk crystal in our DFT code, 2 runs (2 to 8 atoms): 4 to 6 s each on 16 vCPUs (AMD EPYC, Intel Xeon).", "HSE06 band edges of a bulk crystal in our DFT code, 2 runs (2 to 8 atoms): 8 to 13 s each on 16 vCPUs (AMD EPYC, Intel Xeon).", "r²SCAN+rVV10 relaxation of a slab in our DFT code, 3 runs (120 to 264 atoms): 114 to 1,380 s each on 16 vCPUs (AMD EPYC).", "r²SCAN+rVV10 single point of a slab in our DFT code, 3 runs (120 to 264 atoms): 46 to 232 s each on 16 vCPUs (AMD EPYC)."]}